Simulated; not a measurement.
{"formula": "Al4SnS7", "space_group": "Pc", "property": "elastic stiffness", "method": {"name": "r²SCAN, from the stresses under strains of about 1% with the atoms relaxed, at 0 K", "program": "dft", "known_error": "In our tests of r²SCAN on semiconductors and insulators without moments, the bulk modulus was typically 6% from the measured one (167 crystals), and the shear modulus 4%, mostly too high (57)."}, "notes": ["The constants are the independent ones, in Voigt's notation, with x along a and y in the plane of a and b.", "The first three moduli are a polycrystal's, as Hill's means of Reuss's and Voigt's bounds, and they give the sound speeds and the Debye temperature. The hydrostatic bulk modulus is a single crystal's, in the limit of zero pressure. The minimum conductivity is Cahill's estimate of what vibrations alone would carry in the same solid fully disordered, at high temperature, and isn't the crystal's.", "An elastically stable crystal can still have unstable vibrations.", "The values leave out spin–orbit coupling.", "The remaining notes are on the crystal's structure and ground state.", "The gap in r²SCAN is typically 20 to 30% too narrow, by our tests."], "values": {"bulk_modulus_GPa": 34.6, "shear_modulus_GPa": 20.2, "young_modulus_GPa": 50.8, "poisson_ratio": 0.26, "elastically_stable": true, "elastic_constants_GPa": {"C11": 84.0, "C12": 18.5, "C13": 11.9, "C22": 66.7, "C23": 15.6, "C33": 71.4, "C44": 19.7, "C55": 13.0, "C66": 15.9, "C15": -0.1, "C25": -1.0, "C35": -4.8, "C46": 0.2}, "density_g_per_cm3": 2.68, "hydrostatic_bulk_modulus_GPa": 34.3, "bulk_modulus_bounds_GPa": [34.3, 34.9], "shear_modulus_bounds_GPa": [19.0, 21.5], "universal_anisotropy_index": 0.66, "bulk_over_shear_modulus": 1.71, "young_moduli_along_x_y_z_GPa": [78.0, 60.2, 65.4], "linear_compressibilities_along_x_y_z_per_TPa": [8.12, 10.3, 10.7], "longitudinal_sound_speed_km_per_s": 4.8, "transverse_sound_speed_km_per_s": 2.75, "mean_sound_speed_km_per_s": 3.06, "debye_temperature_K": 318, "minimum_lattice_thermal_conductivity_W_per_m_K": 0.7}, "structure": {"cell": {"a": 7.304, "b": 6.405, "c": 12.457, "beta": 106.12}, "sites": [["Al", "2a", 0, 0.0602, 0], ["Al", "2a", 0.249, 0.424, 0.5068], ["Al", "2a", 0.3688, 0.2471, 0.2401], ["Al", "2a", 0.5043, 0.0725, 0.0016], ["Sn", "2a", 0.8462, 0.3676, 0.1958], ["S", "2a", 0.0922, 0.0666, 0.1895], ["S", "2a", 0.2184, 0.2433, 0.9328], ["S", "2a", 0.3605, 0.423, 0.6901], ["S", "2a", 0.47, 0.2592, 0.4339], ["S", "2a", 0.5983, 0.0612, 0.1912], ["S", "2a", 0.7328, 0.2526, 0.9565], ["S", "2a", 0.9667, 0.2685, 0.4374]], "relaxed_in": "r²SCAN", "starting_structure": "a guess, made by putting other elements into another crystal's structure, and relaxing or resizing it with learned potentials"}, "ground_state": {"method": "r²SCAN", "program": "dft", "energy_above_hull_meV_per_atom": 0, "magnetic_order": "none"}, "run_times": {"this_property": ["r²SCAN relaxation in a fixed cell for the elastic constants, 9 runs (24 atoms, 36 k-points): from 26 s (5 steps) to 68 s (7 steps) on 16 vCPUs (AMD EPYC), summing to 6.0 min."]}}